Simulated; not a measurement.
{"material": "I222 Ag₂BaSnS₄(001) on I-42m Zr₃GeO₈(001)", "family": "junctions of semiconductors and insulators", "design": {"substrate": "Zr3GeO8", "film": "Ag2BaSnS4", "fit": 1}, "method": "One abrupt interface between two stoichiometric slabs in vacuum, at 0 K, with the film strained to the substrate. Indices are on the axes of each space group's standard setting. Each crystal was relaxed beforehand in r²SCAN+rVV10 in VASP. The learned potential PET-MAD ranked its faces and endings, and with D3 chose the arrangement, and but for magnetic metals and some other magnets set the film's thinning and inner displacements and each slab's far face, which DFT holds as they are. r²SCAN+rVV10 in our DFT code (PAW, 480 eV, dipole correction) relaxed up to 6 Å on each side of the interface, and the same atoms of each slab alone, for up to three pairs of endings. The values are those of the pair with the highest work of separation less the cost of its two cuts, which is the potential's less what the bare slabs gain in DFT. Band edges are those of the unstrained bulk crystals in HSE06, plus any spin–orbit shift from r²SCAN in VASP, lined up by the atoms' potentials in each slab's middle, and followed to the interface along any field there.", "check_against_measurements": {"summary": "The valence offsets were compared with published measurements on 103 pairs, whatever face was measured, and the conduction offsets on 40, many of them derived from measured gaps. They were 0.91 and 0.93 eV off (root mean square). Half of the valence offsets were within 0.38 eV, but 19 missed by over 1 eV, and the worst by 3.9 eV. Sorted afterwards, those with a face that is said to be made neutral by a partly filled plane, or with a warning of a field, did no better than predicting no change, and those with a gap of over 6 eV were about 1.2 eV off. The work and the dipole are unchecked. About a fifth of the library was added after this comparison: most of its magnets, ordered alloys and semimetals, every crystal of over 24 atoms, and those with Pr, Nd or a noble gas.", "properties": {"valence offset": {"bar": "missed, with a mean error in a change of 0.92 eV, against a bar of 0.35 and 1.76 for predicting no change", "least_change_taken_as_resolved": "0.95 eV"}, "conduction offset": {"bar": "missed, with a mean error in a change of 0.70 eV, against a bar of 0.35 and 1.42 for predicting no change", "least_change_taken_as_resolved": "0.95 eV"}}}, "known_limit": "Our DFT code often warns that a k-mesh, which is shifted off Γ, lacks the crystal's symmetry. For 107 bulk crystals with that warning, the HSE06 gaps were within 0.1 eV of VASP's. Its effect on the slabs is untested.", "warnings": ["Nothing tests how far the two crystals would react in time, or whether this interface could be grown. Other faces, endings or oxygen contents can give very different values."], "caution": "Some of these results are doubtful; see the notes after them.", "substrate": {"formula": "Zr3GeO8", "space_group": "I-42m", "lattice_lengths_A": [5.009, 5.009, 10.454], "face": "(001)", "cells_in_the_ending": 1, "outer_planes_before_relaxing": "O₂, ZrGe at 0.9 Å, O₂ at 1.9 Å, O₂ at 2.6 Å", "on_the_relaxed_bare_face": "each element's outermost atom lies at a depth of 0.0 Å for O, 0.7 Å for Ge and 0.9 Å for Zr", "hse06_gap_eV": 5.72, "r2scan_rvv10_gap_without_spin_orbit_coupling_eV": 4.58, "spin_orbit_coupling_included": true, "bare_ionisation_energy_eV": 8.66, "bare_electron_affinity_eV": 2.94}, "film": {"formula": "Ag2BaSnS4", "space_group": "I222", "lattice_lengths_A": [6.845, 7.15, 8.089], "face": "(001)", "cells_in_the_ending": 1, "outer_planes_before_relaxing": "AgS₂, BaSn at 1.5 Å, AgS₂ at 3.0 Å", "on_the_relaxed_bare_face": "each element's outermost atom lies at a depth of 0.0 Å for S, 0.1 Å for Ag, 1.2 Å for Sn and 1.5 Å for Ba", "note": "The lattice lengths are the unstrained crystal's, and the bare levels the strained film's.", "hse06_gap_eV": 1.32, "r2scan_rvv10_gap_without_spin_orbit_coupling_eV": 0.72, "spin_orbit_coupling_included": true, "bare_ionisation_energy_eV": 5.09, "bare_electron_affinity_eV": 3.77}, "fit": "1 cell of Ag₂BaSnS₄(001) on 2 of Zr₃GeO₈(001), with [010] along [110], in 50.2 Å² and 144 atoms; the film is strained by +3.5% and −0.9% in the plane and −1.3% along its normal", "values": {"valence_offset_eV": 3.38, "conduction_offset_eV": -1.02, "work_of_separation_J_per_m2": 0.7, "shortest_distance_across_A": 2.3, "interface_dipole_eV": -0.19, "alignment": "straddling (type I), with the lower conduction edge in Ag₂BaSnS₄ and the higher valence edge in Ag₂BaSnS₄"}, "standard_errors": {}, "definitions": {"valence_offset_eV": "The film's valence edge less the substrate's.", "conduction_offset_eV": "The film's conduction edge less the substrate's.", "work_of_separation_J_per_m2": "The energy to part the interface into two relaxed slabs, with the film still strained.", "shortest_distance_across_A": "The shortest distance between an atom of the substrate and one of the film.", "interface_dipole_eV": "How far joining raises the film's levels against the substrate's, from where a common vacuum level puts them."}, "search": ["the learned potential PET-MAD, with D3's dispersion, relaxed 32 placings of 2 pairs of endings, and has a work of separation of 0.72 J/m² for this one", "Zr₃GeO₈ ends, before relaxing and in one cell of its face, in O₂, ZrGe at 0.9 Å, O₂ at 1.9 Å, O₂ at 2.6 Å", "Ag₂BaSnS₄ ends, before relaxing and in one cell of its face, in AgS₂, BaSn at 1.5 Å, AgS₂ at 3.0 Å", "Ag₂BaSnS₄ is chiral, and the search may have laid it in either hand"], "other_endings": ["in the same DFT with Zr₃GeO₈ ending in O₂, Zr₂ at 1.0 Å, O₂ at 1.9 Å, O₂ at 2.6 Å, which ranks 0.14 J/m² behind: valence offset +3.20 eV, conduction offset −1.20 eV, dipole −0.47 eV and work of separation 0.55 J/m², with a bare ionisation energy of 8.76 eV for Zr₃GeO₈ and Ag–O nearest across (its joined cell's furthest atom, of Ag, moved 0.58 Å)"], "bonding": "shortest distance across 2.30 Å (Sn–O, the film's atom first); contacts within 1.17 times their covalent radii and 0.7 Å of both atoms' shortest: Sn–O 2.0 per nm² at 2.30 Å, S–Zr 4.0 per nm² at 2.65–2.72 Å, Ba–O 2.0 per nm² at 2.76 Å", "structure": {"cell_A": [[5.009, 5.009, 0.0], [-5.009, 5.009, 0.0], [0.0, 0.0, 57.6]], "symbols": "O O Zr Zr O O O O Zr Ge O O O O Zr Zr O O O O Zr Ge O O O O Zr Zr O O O O Zr Ge O O O O Zr Zr O O O O Zr Ge O O O O Zr Zr O O O O Zr Ge O O O O Zr Zr O O O O Zr Ge O O O O Zr Zr O O O O Zr Ge O O O O Zr Zr O O O O Zr Ge O O Ag S S Ba Sn S S Ag Ag S S Ba Sn S S Ag Ag S S Ba Sn S S Ag Ag S S Ba Sn S S Ag Ag S S Ba Sn S S Ag Ag S S Ba Sn S S Ag", "substrate_atoms": 96, "positions_from_the_learned_potential_A": [[1.16, 1.18, 6.78], [3.84, 3.85, 6.78], [-0.0, 2.51, 7.73], [-2.51, 5.02, 7.73], [-1.5, 6.52, 8.63], [1.5, 3.51, 8.62], [1.07, 1.08, 9.45], [-1.07, 8.94, 9.45], [2.5, 2.51, 10.34], [-0.0, 0.0, 10.36], [1.08, 3.93, 11.27], [-1.08, 6.09, 11.27], [3.49, 3.49, 12.02], [1.52, 1.52, 12.02], [-2.5, 5.01, 12.97], [0.0, 2.5, 12.97], [0.99, 4.02, 13.92], [-0.99, 5.99, 13.92], [3.57, 3.57, 14.65], [1.44, 1.44, 14.65], [0.0, 0.0, 15.58], [2.5, 2.5, 15.58], [-1.44, 6.44, 16.52], [1.44, 3.57, 16.52], [0.99, 0.99, 17.24], [4.02, 4.02, 17.24], [0.0, 2.5, 18.2], [-2.5, 5.01, 18.2], [-1.52, 6.53, 19.15], [1.52, 3.49, 19.15], [1.07, 1.07, 19.87], [3.94, 3.94, 19.87], [2.5, 2.5, 20.81], [0.0, 0.0, 20.81], [1.06, 3.93, 21.73], [-1.05, 6.08, 21.76], [3.49, 3.49, 22.48], [-3.46, 6.53, 22.52], [-2.48, 5.02, 23.45], [-0.0, 2.51, 23.4], [1.03, 4.0, 24.33], [-0.95, 6.02, 24.4], [-1.37, 8.62, 25.15], [-3.5, 6.32, 25.24], [0.07, 9.93, 26.03], [-2.46, 7.51, 26.04], [-1.35, 6.56, 27.02], [1.39, 3.54, 26.83], [1.16, 6.19, 6.78], [-1.17, 3.85, 6.78], [-0.0, 7.52, 7.73], [2.5, 5.02, 7.73], [-1.5, 1.51, 8.63], [-3.51, 3.51, 8.62], [1.07, 6.09, 9.45], [-1.07, 3.93, 9.45], [-2.51, 2.51, 10.34], [-0.0, 5.01, 10.36], [-3.93, 3.93, 11.27], [3.93, 6.09, 11.27], [-1.52, 3.49, 12.02], [1.52, 6.53, 12.02], [2.5, 5.01, 12.97], [0.0, 7.51, 12.97], [0.99, 9.03, 13.92], [4.02, 5.99, 13.92], [-1.44, 3.57, 14.65], [1.44, 6.44, 14.65], [0.0, 5.01, 15.58], [-2.5, 2.5, 15.58], [3.57, 6.44, 16.52], [1.44, 8.58, 16.52], [0.99, 5.99, 17.24], [-0.99, 4.02, 17.24], [0.0, 7.51, 18.2], [2.5, 5.01, 18.2], [-1.52, 1.52, 19.15], [-3.49, 3.49, 19.15], [1.07, 6.08, 19.87], [-1.07, 3.94, 19.87], [-2.5, 2.5, 20.81], [0.0, 5.01, 20.81], [1.06, 8.94, 21.75], [-1.06, 1.07, 21.76], [-1.52, 3.49, 22.49], [1.55, 6.54, 22.53], [2.55, 5.03, 23.44], [-0.0, 7.52, 23.39], [1.03, 8.98, 24.35], [-0.92, 0.98, 24.38], [-1.35, 3.6, 25.16], [1.52, 6.34, 25.32], [0.07, 4.96, 26.0], [-2.4, 2.5, 26.13], [-1.22, 1.51, 27.01], [-3.48, 3.64, 26.92], [-3.5, 4.49, 50.71], [1.07, 1.82, 50.82], [1.94, 7.16, 50.82], [-1.0, 7.0, 49.37], [-1.0, 1.99, 49.6], [3.97, 5.02, 48.17], [-0.96, 3.96, 48.17], [-3.51, 4.49, 47.73], [1.5, 4.49, 47.19], [0.99, 7.01, 46.84], [-2.99, 6.98, 46.84], [-1.0, 1.99, 45.5], [-1.0, 7.0, 45.5], [-0.95, 5.01, 44.14], [3.96, 3.97, 44.14], [1.51, 4.49, 43.99], [-3.51, 4.49, 43.03], [0.99, 1.94, 42.88], [2.02, 7.05, 42.88], [-1.0, 7.0, 41.51], [-1.0, 1.99, 41.51], [4.06, 5.01, 40.15], [-1.05, 3.97, 40.15], [-3.5, 4.49, 39.99], [1.5, 4.49, 39.04], [0.99, 6.95, 38.88], [2.02, 2.04, 38.88], [-1.0, 1.99, 37.52], [-1.0, 7.0, 37.52], [-0.95, 5.01, 36.16], [3.96, 3.97, 36.15], [1.51, 4.49, 36.0], [-3.51, 4.49, 35.04], [0.99, 1.94, 34.89], [2.02, 7.05, 34.89], [-1.0, 7.0, 33.53], [-1.0, 1.99, 33.53], [3.98, 4.97, 32.26], [-0.9, 3.99, 32.23], [-3.54, 4.5, 31.09], [1.51, 4.6, 31.86], [0.95, 7.07, 30.92], [-2.88, 6.87, 30.61], [-1.1, 1.96, 29.69], [-0.88, 6.89, 29.2], [-0.38, 4.64, 28.62], [-0.69, 9.21, 28.55], [1.95, 4.27, 29.05]], "relaxed_positions_A": [[1.16, 1.18, 6.78], [3.84, 3.85, 6.78], [-0.0, 2.51, 7.73], [-2.51, 5.02, 7.73], [-1.5, 6.52, 8.63], [1.5, 3.51, 8.62], [1.07, 1.08, 9.45], [-1.07, 8.94, 9.45], [2.5, 2.51, 10.34], [-0.0, 0.0, 10.36], [1.08, 3.93, 11.27], [-1.08, 6.09, 11.27], [3.49, 3.49, 12.02], [1.52, 1.52, 12.02], [-2.5, 5.01, 12.97], [0.0, 2.5, 12.97], [0.99, 4.02, 13.92], [-0.99, 5.99, 13.92], [3.57, 3.57, 14.65], [1.44, 1.44, 14.65], [0.0, 0.0, 15.58], [2.5, 2.5, 15.58], [-1.44, 6.44, 16.52], [1.44, 3.57, 16.52], [0.99, 0.99, 17.24], [4.02, 4.02, 17.24], [0.0, 2.5, 18.2], [-2.5, 5.01, 18.2], [-1.52, 6.53, 19.15], [1.52, 3.49, 19.15], [1.07, 1.07, 19.87], [3.94, 3.94, 19.87], [2.5, 2.5, 20.81], [0.0, 0.0, 20.81], [1.07, 3.93, 21.72], [-1.05, 6.09, 21.74], [3.49, 3.5, 22.47], [-3.47, 6.53, 22.51], [-2.48, 5.02, 23.46], [-0.0, 2.51, 23.41], [1.02, 4.01, 24.31], [-0.95, 6.01, 24.37], [-1.39, 8.61, 25.13], [-3.5, 6.34, 25.22], [0.05, 9.94, 26.04], [-2.46, 7.52, 26.06], [-1.33, 6.55, 26.98], [1.39, 3.56, 26.82], [1.16, 6.19, 6.78], [-1.17, 3.85, 6.78], [-0.0, 7.52, 7.73], [2.5, 5.02, 7.73], [-1.5, 1.51, 8.63], [-3.51, 3.51, 8.62], [1.07, 6.09, 9.45], [-1.07, 3.93, 9.45], [-2.51, 2.51, 10.34], [-0.0, 5.01, 10.36], [-3.93, 3.93, 11.27], [3.93, 6.09, 11.27], [-1.52, 3.49, 12.02], [1.52, 6.53, 12.02], [2.5, 5.01, 12.97], [0.0, 7.51, 12.97], [0.99, 9.03, 13.92], [4.02, 5.99, 13.92], [-1.44, 3.57, 14.65], [1.44, 6.44, 14.65], [0.0, 5.01, 15.58], [-2.5, 2.5, 15.58], [3.57, 6.44, 16.52], [1.44, 8.58, 16.52], [0.99, 5.99, 17.24], [-0.99, 4.02, 17.24], [0.0, 7.51, 18.2], [2.5, 5.01, 18.2], [-1.52, 1.52, 19.15], [-3.49, 3.49, 19.15], [1.07, 6.08, 19.87], [-1.07, 3.94, 19.87], [-2.5, 2.5, 20.81], [0.0, 5.01, 20.81], [1.07, 8.94, 21.73], [-1.06, 1.08, 21.74], [-1.52, 3.5, 22.48], [1.54, 6.54, 22.52], [2.55, 5.02, 23.45], [-0.0, 7.53, 23.4], [1.01, 9.0, 24.33], [-0.93, 0.98, 24.37], [-1.37, 3.6, 25.15], [1.51, 6.36, 25.3], [0.05, 4.97, 26.01], [-2.41, 2.51, 26.14], [-1.23, 1.51, 26.99], [-3.51, 3.65, 26.9], [-3.49, 4.47, 50.75], [1.08, 1.8, 50.86], [1.95, 7.15, 50.86], [-0.99, 6.98, 49.41], [-0.99, 1.97, 49.64], [3.97, 5.01, 48.21], [-0.95, 3.95, 48.21], [-3.5, 4.48, 47.77], [1.51, 4.48, 47.22], [1.0, 6.99, 46.88], [-2.99, 6.97, 46.88], [-0.99, 1.97, 45.54], [-0.99, 6.98, 45.54], [-0.94, 5.0, 44.18], [3.97, 3.96, 44.18], [1.51, 4.48, 44.02], [-3.5, 4.48, 43.07], [0.99, 1.92, 42.92], [2.03, 7.03, 42.91], [-0.99, 6.98, 41.55], [-0.99, 1.97, 41.55], [4.07, 5.0, 40.19], [-1.04, 3.96, 40.19], [-3.5, 4.48, 40.03], [1.51, 4.48, 39.08], [0.99, 6.93, 38.92], [2.03, 2.02, 38.92], [-0.99, 1.97, 37.56], [-0.99, 6.98, 37.56], [-0.94, 5.0, 36.2], [3.97, 3.96, 36.19], [1.51, 4.48, 36.04], [-3.5, 4.48, 35.08], [0.99, 1.92, 34.93], [2.03, 7.03, 34.93], [-0.99, 6.98, 33.57], [-0.99, 1.97, 33.57], [3.97, 4.95, 32.28], [-0.88, 3.97, 32.24], [-3.53, 4.48, 31.14], [1.51, 4.62, 32.04], [0.98, 7.05, 30.89], [-2.87, 6.83, 30.61], [-1.07, 1.92, 29.72], [-0.86, 6.87, 29.22], [-0.41, 4.61, 28.59], [-0.81, 9.19, 28.51], [1.85, 4.14, 29.25]], "largest_force_eV_per_A": 0.055}, "notes_on_the_results": {"warnings": ["The joined cell has rearranged, moving an atom of Ag in Ag₂BaSnS₄ by 1.3 Å, and another search could end elsewhere."]}, "run_times": ["structure search with the learned potential PET-MAD and D3 (144 atoms): 530 s on 16 vCPUs (AMD EPYC).", "r²SCAN+rVV10 potentials and edges of a bulk crystal in our DFT code, 2 runs (8 to 12 atoms): 7 to 9 s each on 16 vCPUs (AMD EPYC, Intel Xeon).", "HSE06 band edges of a bulk crystal in our DFT code, 2 runs (8 to 12 atoms): 9 to 13 s each on 16 vCPUs (AMD EPYC).", "r²SCAN+rVV10 relaxation of a slab in our DFT code, 5 runs (48 to 144 atoms): 40 to 546 s each on 16 vCPUs (AMD EPYC, Intel Xeon).", "r²SCAN+rVV10 single point of a slab in our DFT code, 5 runs (48 to 144 atoms): 91 to 400 s each on 16 vCPUs (Intel Xeon)."]}